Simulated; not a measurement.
{"formula": "Fr2TlInBr6", "space_group": "Fm-3m", "property": "orbital make-up of the electronic states", "method": {"name": "r²SCAN+rVV10, with Löwdin's projections of the states", "program": "our DFT code", "known_error": "In our tests on 61 crystals, our DFT code and VASP agreed within 0.05 eV on a centre and 1 point on a share nine times in ten, but another choice of orbitals often changes a share by 10 to 60% of itself, and typically moves a centre by 0.1 eV, or by 0.3 for an early metal's d and 0.7 for a metal's p."}, "notes": ["Our DFT code projects the states on free atoms' orbitals, made orthogonal by Löwdin's method, and our own script averages over energy, so counts and shares are approximate.", "A shell's centre is the mean energy of the middle 80% of its filled states, over all its element's atoms, and its marks are the means around their 10% and 90% points. Its count includes its share of the bonds, so a formally empty shell has one too.", "Energies are from the valence-band top, and states are counted down to −17 eV. A shell may have gaps between its marks, so its centre is a mean and needn't be a level. Weight in a distant band can pull a mark far out, and the centre too.", "The shares of the highest filled and the lowest empty state are means over any states that are degenerate with them. Those within 0.3 eV can differ, since a flatter band nearby can outweigh that state.", "The rest of the states lies in shells that aren't named, such as most elements' outer s, or in no orbital, as between the atoms. Most metals' empty p shells aren't projected on, so their neighbours' counts and shares take in part of that weight.", "These states are calculated without spin–orbit coupling, which would split Br 4p, In 5p and Tl 6p.", "The remaining notes are on the crystal's structure and ground state.", "Nearly all the compounds of Fr from which the hull is built are copies of like elements' compounds, so a missing competing phase is likelier than usual.", "Without spin–orbit coupling, the gap in r²SCAN+rVV10 of a halide of Tl or Pb is typically about 10% too narrow."], "values": {"filled_shells": {"Tl 6s": {"electrons_per_atom": 1.9, "centre_eV": -3.64, "lower_mark_eV": -5.9, "upper_mark_eV": -0.3}, "Tl 6p": {"electrons_per_atom": 1.0, "centre_eV": null, "lower_mark_eV": null, "upper_mark_eV": -1.8}, "In 5s": {"electrons_per_atom": 0.9, "centre_eV": -6.4, "lower_mark_eV": -14.4, "upper_mark_eV": -3.8}, "In 5p": {"electrons_per_atom": 1.5, "centre_eV": null, "lower_mark_eV": null, "upper_mark_eV": -2.4}, "Br 4p": {"electrons_per_atom": 5.5, "centre_eV": -1.92, "lower_mark_eV": -3.9, "upper_mark_eV": -1.1}}, "shares_within_0.3_eV_of_the_valence_band_top_percent": {"Br 4p": 63, "Tl 6s": 31, "In 5p": 2, "In 5s": 1, "the rest": 3}, "shares_within_0.3_eV_of_the_conduction_band_bottom_percent": {"In 5s": 38, "Tl 6p": 26, "Br 4p": 24, "Tl 6s": 1, "In 5p": 1, "the rest": 10}, "shares_of_the_highest_filled_state_percent": {"Br 4p": 65, "Tl 6s": 31, "In 5s": 1, "the rest": 2}, "shares_of_the_lowest_empty_state_percent": {"In 5s": 39, "Tl 6p": 29, "Br 4p": 22, "the rest": 10}}, "structure": {"cell": {"a": 11.527}, "sites": [["Fr", "8c", 0.25, 0.25, 0.25], ["Tl", "4a", 0, 0, 0], ["In", "4b", 0.5, 0.5, 0.5], ["Br", "24e", 0.2678, 0, 0]], "relaxed_in": "r²SCAN+rVV10", "starting_structure": "a guess, made by putting other elements into another crystal's structure, with its cell estimated from like compounds, by learned potentials and a fit to DFT's volumes"}, "ground_state": {"method": "r²SCAN+rVV10", "program": "our DFT code", "energy_above_hull_meV_per_atom": 13, "magnetic_order": "none"}, "notes_on_the_results": {"notes": ["Part of Tl 6p lies far down, among the s bands, which pull its lower mark down to −14.5 eV, and can pull its centre too, which comes out at −5.32 eV, so neither is given as a value.", "Part of In 5p lies far down, among the s bands, which pull its lower mark down to −14.4 eV, and can pull its centre too, which comes out at −6.97 eV, so neither is given as a value."]}, "run_times": {"this_property": ["Our DFT code, r²SCAN+rVV10 single point with density of states (10 atoms, 4×4×4 k-mesh, 9×9×9 k-mesh for the density of states): 12 s on 16 vCPUs (Intel Xeon)."]}}